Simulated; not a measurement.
{"property": "segregation of a dopant, solute or vacancy to a planar fault", "host": "Ta", "host_structure": "bcc", "fault": "top of the slip by 1/2[1 -1 1] on (1 1 0)", "guest": "Ge on a site of Ta", "series": ["Guests on sites of Ta at the top of the slip by 1/2[1 -1 1] on (1 1 0) in bcc Ta"], "definition": "A segregation energy is that of the cell with the guest at a site, less that with it at the reference, 10.6 Å from the fault's middle. A negative one means that the fault binds the guest. The crystal has slipped by 0.50 of the vector, where its energy is highest, so a negative one lowers the barrier to slip.", "method": "r²SCAN, with plane waves and PAW, in a fixed periodic cell of 108 sites, in which the faults lie 21 Å apart and the guest 9.3 Å from its images. The learned potential PET-MAD, which knows no charge, relaxed 15 starts, with the guest or its neighbours pushed off each site. r²SCAN relaxed every atom, from each ideal site, keeping each start's symmetry, with each atomic plane's centre held sideways. The plane waves faded out smoothly about a cutoff of 360 eV, with Gaussian smearing of 0.2 eV, and energies are taken to zero width. It was relaxed on 4×3×1 k-points, and its energy is on 7×6×2 (generalised). The DFT code's search for lower electronic states ran on each final structure, on the coarser mesh, and included magnetic ones. PBEsol and RPBE repeated the main sites as single points on r²SCAN's structures, at 300 and 300 eV. The structures were scaled by 0.993 for PBEsol and 1.010 for RPBE, which brings the pure host to that functional's own volume. There is no spin–orbit coupling, and no vibration or temperature. Neighbours are listed out to 3.49 Å, or to 1.22 times the nearest one's distance if that is more.", "known_errors": "These segregation energies haven't been checked against measurements. Wider or longer cells, or denser k-meshes, moved the energies of ten substitutional solutes in nonmagnetic elemental metals by 0.005 eV (5%) on average, and at most by 0.02. Larger cells weren't tried in compounds. A search with three times the starts and no symmetry changed one of 13 cases drawn at random, none of them an interstitial, by over 0.01 eV. That was Ni in TiN, by 0.06, which can leave its site in several directions. A metal's expansion is an estimate, corrected by the finer mesh's stress and a guessed stiffness, and can differ by 0.05 Å from its relaxed structure's.", "segregation_energy_on_the_site_nearest_the_fault's_middle_eV": {"r2SCAN": -0.315, "PBEsol": -0.286, "RPBE": -0.294}, "agreement": "The methods agree on the sign. They span 0.029, or 10% of their mean size.", "sites": [{"height_ang": -1.24, "segregation_energy_eV": {"r2SCAN": -0.315, "PBEsol": -0.286, "RPBE": -0.294}, "r2SCAN": {"without_the_guest": {"neighbours_ang": "6 Ta at 2.863, 2 Ta at 2.870, 2 Ta at 3.305, 2 Ta at 3.312", "bader_charge_e": -0.02}, "neighbours_ang": "1 Ta at 2.768, 1 Ta at 2.780, 1 Ta at 2.793, 1 Ta at 2.798, 1 Ta at 2.865, 1 Ta at 2.871, 1 Ta at 2.901, 1 Ta at 2.910, 1 Ta at 3.177, 1 Ta at 3.192, 1 Ta at 3.306, 1 Ta at 3.324", "move_off_the_site_ang": 0.18, "bader_charge_e": -1.11, "segregation_on_the_coarser_mesh_eV": -0.299}}, {"height_ang": -3.59, "segregation_energy_eV": {"r2SCAN": 0.099, "PBEsol": 0.109, "RPBE": 0.091}, "r2SCAN": {"without_the_guest": {"neighbours_ang": "2 Ta at 2.848, 4 Ta at 2.862, 2 Ta at 2.870, 2 Ta at 3.292, 2 Ta at 3.305, 2 Ta at 3.312", "bader_charge_e": 0.02}, "neighbours_ang": "2 Ta at 2.851, 1 Ta at 2.857, 3 Ta at 2.868, 2 Ta at 2.903, 1 Ta at 3.270, 1 Ta at 3.282, 1 Ta at 3.290, 1 Ta at 3.305, 1 Ta at 3.343, 1 Ta at 3.350", "move_off_the_site_ang": 0.03, "bader_charge_e": -1.05, "segregation_on_the_coarser_mesh_eV": 0.092}}, {"height_ang": -5.91, "segregation_energy_eV": {"r2SCAN": 0.075}, "r2SCAN": {"without_the_guest": {"neighbours_ang": "2 Ta at 2.848, 4 Ta at 2.862, 2 Ta at 2.867, 2 Ta at 3.292, 4 Ta at 3.307", "bader_charge_e": 0.01}, "neighbours_ang": "5 Ta at 2.862, 2 Ta at 2.865, 1 Ta at 2.876, 2 Ta at 3.299, 3 Ta at 3.311, 1 Ta at 3.322", "move_off_the_site_ang": 0.02, "bader_charge_e": -1.06, "segregation_on_the_coarser_mesh_eV": 0.092}}, {"height_ang": -8.25, "segregation_energy_eV": {"r2SCAN": 0.008}, "r2SCAN": {"without_the_guest": {"neighbours_ang": "6 Ta at 2.862, 2 Ta at 2.867, 6 Ta at 3.306", "bader_charge_e": 0.0}, "neighbours_ang": "2 Ta at 2.865, 4 Ta at 2.872, 2 Ta at 2.876, 2 Ta at 3.307, 3 Ta at 3.314, 1 Ta at 3.323", "move_off_the_site_ang": 0.01, "bader_charge_e": -1.07, "segregation_on_the_coarser_mesh_eV": 0.02}}, {"height_ang": -10.59, "role": "the reference", "stands_at_eV": 0.0, "r2SCAN": {"without_the_guest": {"neighbours_ang": "8 Ta at 2.862, 6 Ta at 3.305", "bader_charge_e": 0.0}, "neighbours_ang": "6 Ta at 2.868, 2 Ta at 2.873, 2 Ta at 3.307, 4 Ta at 3.313", "move_off_the_site_ang": 0.0, "bader_charge_e": -1.07}}], "change_in_the_fault's_energy_for_each_percent_of_those_sites_mJ_per_m2": {"about": "It's an estimate for dilute guests spread at random, with no segregation. One part sums the energies on the 6 atomic planes of Ta nearest the fault, and is uncertain by about 1.0, from the reference alone. The other is from the fault's own stress, as each per cent changes the lattice by −0.054%, taken as alike along all axes.", "r2SCAN": -6.4, "its_parts": {"from_the_sites": -5.8, "from_the_lattice": -0.6}}, "relaxation_volume_at_the_reference_from_the_cell's_pressure_r2SCAN_ang3": -2.9, "clean_fault_r2SCAN": {"energy_mJ_per_m2": 765, "expansion_along_the_normal_ang": 0.14, "volume_for_each_site_ang3": 18.17}, "perfect_crystal_r2SCAN": {"space_group": "Im-3m (229)", "unstrained_cell_to_which_the_indices_refer": {"a_ang": 3.305, "b_ang": 3.305, "c_ang": 3.305, "alpha": 90.0, "beta": 90.0, "gamma": 90.0}, "bulk_modulus_at_fixed_shape_and_sites_GPa": 200}, "structures_r2SCAN": {"about": "The atoms are those nearest the guest, in Å from it, with z along the fault's normal.", "cell_ang": [[7.633, -5.397, 0.0], [1.908, 10.794, 0.0], [-1.431, 0.0, 21.175]], "at_a_height_of_-1.24_ang": ["Ge 0.000 0.000 0.000", "Ta 0.914 -2.604 0.207", "Ta -0.920 2.615 0.210", "Ta -0.989 -1.363 -2.229", "Ta 0.983 1.384 -2.225", "Ta 2.861 0.000 0.147", "Ta -2.867 0.016 0.140", "Ta 1.379 0.043 2.551", "Ta -1.399 -0.014 2.552", "Ta 1.892 -1.336 -2.174", "Ta -1.901 1.356 -2.175", "Ta -1.927 -2.680 0.190", "Ta 1.919 2.708 0.195", "Ta -0.495 -2.781 2.688", "Ta 0.488 2.796 2.695", "Ta 2.362 -2.677 2.652", "Ta -2.370 2.707 2.653", "Ta -0.004 0.010 -4.512", "Ta -0.007 -4.033 -2.139", "Ta -0.001 4.050 -2.136", "Ta 3.824 1.360 -2.161", "Ta -3.832 -1.342 -2.164", "Ta -3.820 2.705 0.200", "Ta -4.248 0.012 2.653", "Ta -3.347 -2.700 2.672", "Ta 3.342 2.710 2.677", "Ta 0.486 -1.333 4.970", "Ta -0.492 1.346 4.970"], "at_the_reference": ["Ge 0.000 0.000 0.000", "Ta 2.866 -0.006 -0.002", "Ta -2.866 0.006 0.002", "Ta 0.958 1.352 -2.342", "Ta -0.958 -1.352 2.342", "Ta 0.957 1.352 2.344", "Ta -0.957 -1.352 -2.344", "Ta -0.963 2.707 0.000", "Ta 0.963 -2.707 0.000", "Ta 1.909 2.701 0.000", "Ta -1.909 -2.701 0.000", "Ta -1.912 1.354 -2.342", "Ta 1.912 -1.354 2.342", "Ta -1.914 1.356 2.341", "Ta 1.914 -1.356 -2.341", "Ta 3.813 1.340 2.329", "Ta -3.813 -1.340 -2.329", "Ta 0.000 0.001 -4.667", "Ta 0.000 -0.001 4.667", "Ta 3.814 1.342 -2.331", "Ta -3.814 -1.342 2.331", "Ta -0.008 4.046 -2.329", "Ta 0.008 -4.046 2.329", "Ta -0.007 4.046 2.330", "Ta 0.007 -4.046 -2.330", "Ta 3.816 -2.699 0.000"]}, "run_times": ["r²SCAN relaxation of the perfect crystal, in the DFT code (1 atoms): 18 s on 8 vCPUs (AMD EPYC).", "r²SCAN single points of the perfect crystal, in the DFT code (9 atoms): 131 s on 8 vCPUs (AMD EPYC).", "r²SCAN relaxations and single points along a slip, in the DFT code (9 atoms): 742 s on 16 vCPUs (AMD EPYC).", "a search of a guest's sites and forms on the learned potential PET-MAD (108 atoms): 37 s on 16 vCPUs (Intel Xeon).", "r²SCAN runs of the wide cell without a guest, in the DFT code, 2 runs (108 atoms): 401 to 974 s each on 16 vCPUs (AMD EPYC, Intel Xeon).", "r²SCAN relaxation and single point of a guest at one site, in the DFT code, 5 runs (108 atoms): 2,181 to 5,494 s each on 16 vCPUs (AMD EPYC 9755, Intel Xeon, Intel Xeon 6975P-C).", "PBEsol search for the perfect crystal's volume, in the DFT code (1 atoms): 7 s on 8 vCPUs (AMD EPYC).", "PBEsol single points on r²SCAN's structures, in the DFT code, 3 runs (108 atoms): 985 to 2,285 s each on 16 vCPUs (AMD EPYC, Intel Xeon, Intel Xeon 6975P-C).", "RPBE search for the perfect crystal's volume, in the DFT code (1 atoms): 6 s on 8 vCPUs (AMD EPYC).", "RPBE single points on r²SCAN's structures, in the DFT code, 3 runs (108 atoms): 902 to 2,625 s each on 16 vCPUs (AMD EPYC, Intel Xeon)."]}